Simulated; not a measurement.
{"solid": "IrF6", "about": "A crystal that was tested as a rival to conductors in their atomic layer deposition. It may be unstable, or no solid at these temperatures. It was relaxed from a database's structure, with no shaking. No other forms were searched, so this needn't be the lowest or the usual one.", "method": "Plane-wave PAW DFT, with no Hubbard U or spin–orbit coupling. rev-vdW-DF2 made the structures, and the other functionals are single points on those. Each energy had a search for lower electronic states, and is extrapolated to no smearing. optB88-vdW is close kin to rev-vdW-DF2, so their agreement shows little, and RPBE has no dispersion, which leaves layered and molecular crystals strained or unbound. Every functional's thermal terms come from rev-vdW-DF2's harmonic phonons (by phonopy), at a fixed volume, with no electronic, magnetic or configurational entropy. Melting, sublimation and other changes of phase are ignored.", "lab_check": "This sort of solid hasn't been checked against measurements here.", "formation_in_eV_an_atom": {"from": "solid Ir and F₂ as an ideal gas at 1 bar", "static_energy": {"rev-vdW-DF2": -1.522, "r²SCAN+rVV10": -1.647, "optB88-vdW": -1.586, "RPBE": -1.428}, "agreement_on_that": "The methods agree on the sign, and range over 0.22 eV an atom, or 14% of their mean.", "enthalpy_at_298_K": {"rev-vdW-DF2": -1.502, "r²SCAN+rVV10": -1.627, "optB88-vdW": -1.566, "RPBE": -1.408}, "free_energy_at_200_°C": {"rev-vdW-DF2": -1.195, "r²SCAN+rVV10": -1.32, "optB88-vdW": -1.259, "RPBE": -1.101}, "free_energy_at_300_°C": {"rev-vdW-DF2": -1.132, "r²SCAN+rVV10": -1.257, "optB88-vdW": -1.196, "RPBE": -1.038}, "free_energy_at_400_°C": {"rev-vdW-DF2": -1.07, "r²SCAN+rVV10": -1.195, "optB88-vdW": -1.134, "RPBE": -0.976}}, "in_rev-vdW-DF2": {"space_group": "Pnma (62)", "volume_in_Å³_an_atom": 14.77, "shortest_distances_in_Å": {"F–F": 2.631, "F–Ir": 1.862}, "structure": {"cell": {"a_Å": 9.475, "b_Å": 8.668, "c_Å": 5.036, "alpha": 90.0, "beta": 90.0, "gamma": 90.0}, "fractional_positions": "Ir 0.3737 0.7500 0.5911; Ir 0.8737 0.7500 0.9089; Ir 0.6263 0.2500 0.4089; Ir 0.1263 0.2500 0.0911; F 0.0140 0.0981 0.2457; F 0.5140 0.4019 0.2543; F 0.2387 0.4018 0.9371; F 0.9901 0.7500 0.2071; F 0.4860 0.5981 0.7457; F 0.7387 0.4018 0.5629; F 0.4901 0.7500 0.2929; F 0.0140 0.4019 0.2457; F 0.9860 0.9019 0.7543; F 0.2613 0.9018 0.4371; F 0.4860 0.9019 0.7457; F 0.0099 0.2500 0.7929; F 0.5099 0.2500 0.7071; F 0.5140 0.0981 0.2543; F 0.2613 0.5982 0.4371; F 0.7613 0.9018 0.0629; F 0.7578 0.7500 0.6098; F 0.7387 0.0982 0.5629; F 0.2578 0.7500 0.8902; F 0.7422 0.2500 0.1098; F 0.7613 0.5982 0.0629; F 0.2387 0.0982 0.9371; F 0.2422 0.2500 0.3902; F 0.9860 0.5981 0.7543"}, "phonons": {"atoms_in_the_supercell": 56, "highest_in_cm⁻¹_with_no_LO–TO_splitting": 697, "zero_point_energy_in_eV_an_atom": 0.057, "entropy_at_298_K_in_J/K_a_mole_of_formula_units": 203.2}}, "Kohn–Sham_gap_in_eV_on_the_k-mesh,_which_can_miss_the_band_edges_or_a_crossing": {"rev-vdW-DF2": 0.87, "r²SCAN+rVV10": 1.5, "optB88-vdW": 0.89, "RPBE": 1.0}, "moments_in_μB": {"rev-vdW-DF2": {"largest_on_an_atom": 1.62, "net_a_formula_unit": 0.0}, "r²SCAN+rVV10": {"largest_on_an_atom": 1.71, "net_a_formula_unit": 0.0}, "optB88-vdW": {"largest_on_an_atom": 1.63, "net_a_formula_unit": 0.0}, "RPBE": {"largest_on_an_atom": 1.64, "net_a_formula_unit": 0.0}}, "doubts": ["Only collinear magnetic orders that fit this cell were searched. Without a U these functionals describe such a salt's open d shells poorly."], "run_times": ["rev-vdW-DF2 relaxation of a crystal, 2 runs (28 atoms): 12 to 22 s each on 16 vCPUs (AMD EPYC).", "rev-vdW-DF2 single point, with a search for lower electronic states, 2 runs (28 atoms): 40 to 48 s each on 16 vCPUs (AMD EPYC).", "r²SCAN+rVV10 single point, with a search for lower electronic states (28 atoms): 48 s on 16 vCPUs (AMD EPYC).", "optB88-vdW single point, with a search for lower electronic states (28 atoms): 30 s on 16 vCPUs (AMD EPYC).", "RPBE single point, with a search for lower electronic states (28 atoms): 24 s on 16 vCPUs (AMD EPYC).", "rev-vdW-DF2 forces for phonopy's finite displacements, in the DFT code (56 atoms): 481 s on 16 vCPUs (AMD EPYC)."]}